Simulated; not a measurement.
{"formula": "Ti5GaAl4", "space_group": "P4/mmm", "property": "Bader charges", "method": {"name": "r²SCAN, with Bader's analysis of the density", "program": "our DFT code", "known_error": "In our tests on over 100 crystals, our DFT code's and VASP's mean charges of an element differed by 0.01 e in the median, and by about 0.3 e at most, in perchlorates, where our DFT code's match a calculation with all the electrons."}, "notes": ["Sites are numbered by element in the order of the structure's list, and are given only where an element's atoms differ by 0.05 e or more.", "A Bader charge is not an oxidation state: in a salt it's usually smaller, and in an alloy it also counts how the atoms share the space.", "Our own script averages the atoms' charges, and gives any maximum of the density on a bond between two like atoms of a non-metal or metalloid to those atoms.", "Electrons between the atoms, as in an electride, count as an atom's unless the density has a maximum there."], "values": {"mean_charges_e": {"Ti": 0.8, "Ga": -0.97, "Al": -0.76}, "charges_of_unlike_sites_e": {"Ti1": 0.76, "Ti2": 0.76, "Ti3": 0.85}, "mean_basin_volumes_Å3": {"Ti": 12.8, "Ga": 19.1, "Al": 19.1}}, "structure": {"cell": {"a": 2.809, "c": 20.197}, "sites": [["Ti", "1a", 0, 0, 0], ["Ti", "2g", 0, 0, 0.2013], ["Ti", "2g", 0, 0, 0.4028], ["Ga", "1d", 0.5, 0.5, 0.5], ["Al", "2h", 0.5, 0.5, 0.1007], ["Al", "2h", 0.5, 0.5, 0.3021]], "relaxed_in": "r²SCAN", "starting_structure": "a guess, made by putting other elements into another crystal's structure, and relaxing or resizing it with learned potentials"}, "ground_state": {"method": "r²SCAN", "program": "our DFT code", "energy_above_hull_meV_per_atom": 6, "magnetic_order": "none"}, "run_times": {"this_property": ["Our DFT code, r²SCAN single point with Bader charges (10 atoms, 648 k-points): 28 s on 4 vCPUs (AMD EPYC)."]}}